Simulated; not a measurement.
{"material": "P6₃/mmc LiO(11-20) on Fd-3m Si(110)", "family": "junctions of semiconductors and insulators", "design": {"substrate": "Si", "film": "LiO", "fit": 1}, "method": "One abrupt interface between two stoichiometric slabs in vacuum, at 0 K, with the film strained to the substrate. Indices are on the axes of each space group's standard setting. Each crystal was relaxed beforehand in r²SCAN+rVV10 in VASP. The learned potential PET-MAD ranked its faces and endings, and with D3 chose the arrangement, and but for magnetic metals and some other magnets set the film's thinning and inner displacements and each slab's far face, which DFT holds as they are. r²SCAN+rVV10 in our DFT code (PAW, 480 eV, dipole correction) relaxed up to 6 Å on each side of the interface, and the same atoms of each slab alone, for up to three pairs of endings. The values are those of the pair with the highest work of separation less the cost of its two cuts, which is the potential's less what the bare slabs gain in DFT. Band edges are those of the unstrained bulk crystals in HSE06, plus any spin–orbit shift from r²SCAN in VASP, lined up by the atoms' potentials in each slab's middle, and followed to the interface along any field there.", "check_against_measurements": {"summary": "The valence offsets were compared with published measurements on 103 pairs, whatever face was measured, and the conduction offsets on 40, many of them derived from measured gaps. They were 0.91 and 0.93 eV off (root mean square). Half of the valence offsets were within 0.38 eV, but 19 missed by over 1 eV, and the worst by 3.9 eV. Sorted afterwards, those with a face that is said to be made neutral by a partly filled plane, or with a warning of a field, did no better than predicting no change, and those with a gap of over 6 eV were about 1.2 eV off. The work and the dipole are unchecked. About a fifth of the library was added after this comparison: most of its magnets, ordered alloys and semimetals, every crystal of over 24 atoms, and those with Pr, Nd or a noble gas.", "properties": {"valence offset": {"bar": "missed, with a mean error in a change of 0.92 eV, against a bar of 0.35 and 1.76 for predicting no change", "least_change_taken_as_resolved": "0.95 eV"}, "conduction offset": {"bar": "missed, with a mean error in a change of 0.70 eV, against a bar of 0.35 and 1.42 for predicting no change", "least_change_taken_as_resolved": "0.95 eV"}}}, "known_limit": "Our DFT code often warns that a k-mesh, which is shifted off Γ, lacks the crystal's symmetry. For 107 bulk crystals with that warning, the HSE06 gaps were within 0.1 eV of VASP's. Its effect on the slabs is untested.", "warnings": ["Nothing tests how far the two crystals would react in time, or whether this interface could be grown. Other faces, endings or oxygen contents can give very different values."], "caution": "Some of these results are doubtful; see the notes after them.", "substrate": {"formula": "Si", "space_group": "Fd-3m", "lattice_lengths_A": [5.431, 5.431, 5.431], "face": "(110)", "cells_in_the_ending": 1, "outer_planes_before_relaxing": "Si₂, Si₂ at 1.9 Å", "hse06_gap_eV": 1.12, "r2scan_rvv10_gap_without_spin_orbit_coupling_eV": 0.72, "spin_orbit_coupling_included": false, "bare_ionisation_energy_eV": 5.53, "bare_electron_affinity_eV": 4.41}, "film": {"formula": "LiO", "space_group": "P6_3/mmc", "lattice_lengths_A": [3.1, 3.1, 7.562], "face": "(11-20)", "cells_in_the_ending": 1, "outer_planes_before_relaxing": "Li₄O₄, Li₄O₄ at 1.6 Å", "on_the_relaxed_bare_face": "each element's outermost atom lies at a depth of 0.0 Å for Li and 0.1 Å for O", "note": "The lattice lengths are the unstrained crystal's, and the bare levels the strained film's.", "hse06_gap_eV": 4.36, "r2scan_rvv10_gap_without_spin_orbit_coupling_eV": 2.72, "spin_orbit_coupling_included": false, "bare_ionisation_energy_eV": 6.12, "bare_electron_affinity_eV": 1.75}, "fit": "1 cell of LiO(11-20) on 2 of Si(110), with [1-100] along [001], in 41.7 Å² and 140 atoms; the film is strained by +1.6% and +1.1% in the plane and −0.3% along its normal", "values": {"valence_offset_eV": -3.34, "conduction_offset_eV": -0.1, "work_of_separation_J_per_m2": 5.38, "shortest_distance_across_A": 1.64, "interface_dipole_eV": -2.75, "alignment": "between types I and II, as the two conduction edges are nearly level"}, "standard_errors": {}, "definitions": {"valence_offset_eV": "The film's valence edge less the substrate's.", "conduction_offset_eV": "The film's conduction edge less the substrate's.", "work_of_separation_J_per_m2": "The energy to part the interface into two relaxed slabs, with the film still strained.", "shortest_distance_across_A": "The shortest distance between an atom of the substrate and one of the film.", "interface_dipole_eV": "How far joining raises the film's levels against the substrate's, from where a common vacuum level puts them."}, "search": ["the learned potential PET-MAD, with D3's dispersion, relaxed 32 placings, and has a work of separation of 5.54 J/m² for this one", "Si ends, before relaxing and in one cell of its face, in Si₂, Si₂ at 1.9 Å", "LiO ends, before relaxing and in one cell of its face, in Li₄O₄, Li₄O₄ at 1.6 Å", "the far face of Si, away from the interface, is capped with hydrogen, which the count of atoms includes"], "other_endings": [], "bonding": "shortest distance across 1.64 Å (O–Si, the film's atom first); contacts within 1.17 times their covalent radii and 0.7 Å of both atoms' shortest: O–Si 12.0 per nm² at 1.64–1.69 Å, Li–Si 4.8 per nm² at 2.39–2.75 Å", "structure": {"cell_A": [[0.0, 5.431, 0.0], [-7.681, 0.0, 0.0], [0.0, 0.0, 53.76]], "symbols": "Si Si Si Si Si Si Si Si Si Si Si Si Si Si Si Si Si Si Si Si Si Si Si Si H H Si Si Si Si Si Si Si Si Si Si Si Si Si Si Si Si Si Si Si Si Si Si Si Si H H Li Li Li Li O O O O Li Li Li Li O O O O Li Li Li Li O O O O Li Li Li Li O O O O Li Li Li Li O O O O Li Li Li Li O O O O Li Li Li Li O O O O Li Li Li Li O O O O Li Li Li Li O O O O Li Li Li Li O O O O Li Li Li Li O O O O", "substrate_atoms": 52, "positions_from_the_learned_potential_A": [[-3.83, 1.35, 8.36], [-1.91, 0.02, 8.36], [-1.91, 4.08, 10.26], [-3.83, 2.72, 10.26], [-3.84, 1.36, 12.18], [-1.92, 0.0, 12.18], [-1.92, 4.07, 14.09], [-3.84, 2.72, 14.09], [-3.84, 1.36, 16.01], [-1.92, 0.0, 16.01], [-1.92, 4.07, 17.93], [-3.84, 2.72, 17.93], [-3.84, 1.36, 19.85], [-1.92, 0.0, 19.85], [-1.92, 4.07, 21.77], [-3.84, 2.72, 21.77], [-3.84, 1.36, 23.69], [-1.92, 0.0, 23.69], [-1.91, 4.08, 25.62], [-3.82, 2.71, 25.65], [-3.88, 1.33, 27.57], [-1.94, 5.42, 27.56], [-1.55, 4.15, 29.5], [-4.13, 2.51, 29.65], [-3.83, 2.22, 7.15], [-1.91, 4.58, 7.15], [-7.67, 1.35, 8.36], [-5.75, 0.02, 8.36], [-5.75, 4.08, 10.26], [-7.67, 2.72, 10.26], [-7.68, 1.36, 12.18], [-5.76, 0.0, 12.18], [-5.76, 4.07, 14.09], [0.0, 2.72, 14.09], [0.0, 1.36, 16.01], [-5.76, 0.0, 16.01], [-5.76, 4.07, 17.93], [0.0, 2.72, 17.93], [0.0, 1.36, 19.85], [-5.76, 0.0, 19.85], [-5.76, 4.07, 21.77], [-7.68, 2.72, 21.77], [-7.68, 1.36, 23.69], [-5.76, 0.0, 23.69], [-5.76, 4.02, 25.54], [-0.02, 2.7, 25.63], [-7.67, 1.36, 27.57], [-5.77, 0.01, 27.37], [-5.55, 4.31, 29.33], [-7.32, 2.85, 29.44], [-7.67, 2.22, 7.15], [-5.75, 4.58, 7.15], [-7.61, 0.19, 46.41], [-3.77, 0.19, 46.41], [-5.69, 3.44, 46.61], [-1.85, 2.37, 46.61], [-2.61, 4.03, 46.56], [-4.93, 1.77, 46.57], [-6.45, 1.77, 46.56], [-1.09, 4.03, 46.56], [-7.61, 2.9, 45.11], [-3.77, 2.9, 45.11], [-5.69, 1.0, 45.03], [-1.85, 4.81, 45.03], [-2.61, 1.21, 45.15], [-4.93, 4.6, 45.15], [-6.45, 4.59, 45.14], [-1.09, 1.21, 45.15], [-7.61, 0.19, 43.46], [-3.77, 0.19, 43.48], [-5.69, 3.77, 43.55], [-1.85, 2.04, 43.55], [-2.62, 3.83, 43.52], [-4.92, 1.98, 43.52], [-6.46, 1.96, 43.52], [-1.08, 3.85, 43.53], [-7.61, 2.9, 42.0], [-3.77, 2.9, 42.0], [-5.69, 1.1, 42.0], [-1.85, 4.71, 42.0], [-2.62, 1.04, 42.0], [-4.93, 4.77, 42.0], [-6.46, 4.68, 42.0], [-1.08, 1.13, 42.0], [-7.61, 0.19, 40.46], [-3.77, 0.19, 40.45], [-5.69, 3.82, 40.45], [-1.85, 1.99, 40.46], [-2.62, 3.76, 40.45], [-4.93, 2.05, 40.46], [-6.46, 1.97, 40.45], [-1.08, 3.84, 40.46], [-7.61, 2.9, 38.91], [-3.77, 2.9, 38.91], [-5.69, 1.1, 38.91], [-1.85, 4.71, 38.91], [-2.62, 1.04, 38.91], [-4.93, 4.77, 38.91], [-6.46, 4.68, 38.91], [-1.08, 1.13, 38.91], [-7.61, 0.19, 37.36], [-3.77, 0.19, 37.36], [-5.69, 3.82, 37.36], [-1.85, 1.99, 37.36], [-2.62, 3.76, 37.36], [-4.93, 2.05, 37.36], [-6.46, 1.97, 37.36], [-1.08, 3.84, 37.37], [-7.61, 2.9, 35.82], [-3.77, 2.9, 35.82], [-5.69, 1.1, 35.82], [-1.85, 4.71, 35.82], [-2.62, 1.04, 35.82], [-4.93, 4.77, 35.82], [-6.46, 4.68, 35.82], [-1.08, 1.13, 35.82], [-7.65, 0.21, 34.35], [-3.72, 0.18, 34.31], [-5.68, 3.82, 34.29], [-1.88, 2.06, 34.39], [-2.61, 3.83, 34.17], [-4.91, 1.99, 34.22], [-6.44, 1.99, 34.19], [-1.07, 3.84, 34.2], [-0.06, 2.74, 32.87], [-3.71, 2.75, 32.82], [-5.59, 1.03, 32.67], [-1.75, 4.87, 32.7], [-2.62, 1.14, 32.85], [-4.88, 4.65, 32.72], [-6.42, 4.72, 32.69], [-1.11, 1.15, 33.0], [-7.34, 0.22, 31.07], [-3.78, 0.15, 31.29], [-5.83, 3.32, 31.54], [-1.6, 1.57, 31.17], [-2.54, 2.88, 29.97], [-4.58, 1.88, 31.1], [-7.38, 2.16, 30.96], [-1.58, 5.14, 30.79]], "relaxed_positions_A": [[-3.83, 1.35, 8.36], [-1.91, 0.02, 8.36], [-1.91, 4.08, 10.26], [-3.83, 2.72, 10.26], [-3.84, 1.36, 12.18], [-1.92, 0.0, 12.18], [-1.92, 4.07, 14.09], [-3.84, 2.72, 14.09], [-3.84, 1.36, 16.01], [-1.92, 0.0, 16.01], [-1.92, 4.07, 17.93], [-3.84, 2.72, 17.93], [-3.84, 1.36, 19.85], [-1.92, 0.0, 19.85], [-1.92, 4.07, 21.77], [-3.84, 2.72, 21.77], [-3.84, 1.36, 23.69], [-1.92, 0.0, 23.69], [-1.91, 4.1, 25.63], [-3.82, 2.71, 25.65], [-3.9, 1.35, 27.59], [-1.96, 5.44, 27.56], [-1.57, 4.17, 29.49], [-4.15, 2.55, 29.64], [-3.83, 2.22, 7.15], [-1.91, 4.58, 7.15], [-7.67, 1.35, 8.36], [-5.75, 0.02, 8.36], [-5.75, 4.08, 10.26], [-7.67, 2.72, 10.26], [-7.68, 1.36, 12.18], [-5.76, 0.0, 12.18], [-5.76, 4.07, 14.09], [0.0, 2.72, 14.09], [0.0, 1.36, 16.01], [-5.76, 0.0, 16.01], [-5.76, 4.07, 17.93], [0.0, 2.72, 17.93], [0.0, 1.36, 19.85], [-5.76, 0.0, 19.85], [-5.76, 4.07, 21.77], [-7.68, 2.72, 21.77], [-7.68, 1.36, 23.69], [-5.76, 0.0, 23.69], [-5.76, 4.02, 25.54], [-0.02, 2.7, 25.64], [-7.66, 1.37, 27.6], [-5.77, -0.0, 27.36], [-5.54, 4.37, 29.36], [-7.33, 2.87, 29.44], [-7.67, 2.22, 7.15], [-5.75, 4.58, 7.15], [-7.61, 0.19, 46.43], [-3.77, 0.19, 46.43], [-5.69, 3.44, 46.63], [-1.84, 2.37, 46.64], [-2.61, 4.03, 46.59], [-4.92, 1.77, 46.59], [-6.45, 1.77, 46.58], [-1.08, 4.03, 46.59], [-7.61, 2.9, 45.13], [-3.77, 2.9, 45.14], [-5.69, 1.0, 45.05], [-1.85, 4.81, 45.05], [-2.61, 1.21, 45.17], [-4.92, 4.6, 45.17], [-6.45, 4.59, 45.17], [-1.09, 1.21, 45.17], [-7.61, 0.19, 43.48], [-3.77, 0.19, 43.5], [-5.69, 3.77, 43.57], [-1.85, 2.04, 43.57], [-2.61, 3.83, 43.54], [-4.92, 1.98, 43.55], [-6.45, 1.96, 43.54], [-1.08, 3.85, 43.55], [-7.61, 2.9, 42.02], [-3.77, 2.9, 42.02], [-5.68, 1.1, 42.02], [-1.85, 4.71, 42.03], [-2.61, 1.04, 42.02], [-4.92, 4.76, 42.02], [-6.45, 4.68, 42.02], [-1.08, 1.13, 42.03], [-7.61, 0.18, 40.48], [-3.77, 0.19, 40.48], [-5.68, 3.82, 40.48], [-1.85, 1.99, 40.48], [-2.61, 3.76, 40.48], [-4.92, 2.05, 40.48], [-6.45, 1.97, 40.48], [-1.08, 3.84, 40.48], [-7.61, 2.9, 38.93], [-3.77, 2.9, 38.93], [-5.68, 1.1, 38.93], [-1.85, 4.71, 38.93], [-2.61, 1.04, 38.93], [-4.92, 4.76, 38.93], [-6.45, 4.68, 38.93], [-1.08, 1.13, 38.94], [-7.61, 0.18, 37.39], [-3.77, 0.19, 37.39], [-5.68, 3.82, 37.39], [-1.85, 1.99, 37.39], [-2.61, 3.76, 37.38], [-4.92, 2.05, 37.39], [-6.45, 1.97, 37.38], [-1.08, 3.84, 37.39], [-7.61, 2.9, 35.84], [-3.77, 2.9, 35.84], [-5.68, 1.1, 35.84], [-1.85, 4.71, 35.84], [-2.61, 1.04, 35.84], [-4.92, 4.76, 35.84], [-6.45, 4.68, 35.84], [-1.08, 1.13, 35.84], [-7.6, 0.2, 34.29], [-3.74, 0.18, 34.25], [-5.67, 3.81, 34.29], [-1.89, 2.06, 34.39], [-2.6, 3.84, 34.2], [-4.91, 1.98, 34.24], [-6.44, 1.98, 34.22], [-1.07, 3.84, 34.23], [-0.04, 2.74, 32.85], [-3.72, 2.75, 32.75], [-5.58, 1.04, 32.59], [-1.74, 4.88, 32.67], [-2.61, 1.15, 32.87], [-4.88, 4.65, 32.76], [-6.41, 4.72, 32.73], [-1.11, 1.15, 33.01], [-7.33, 0.24, 30.99], [-3.78, 0.14, 31.18], [-5.84, 3.36, 31.51], [-1.6, 1.6, 31.15], [-2.56, 2.92, 30.02], [-4.59, 1.9, 31.11], [-7.4, 2.21, 30.99], [-1.59, 5.17, 30.78]], "largest_force_eV_per_A": 0.01}, "notes_on_the_results": {"warnings": ["Alone, the slab of Si has states deep in its gap, as a face that isn't fully reconstructed does. Its bare levels, the dipole and the work may therefore be far from a real surface's, and so may the line-up where the crystals hardly bond.", "The joined cell has rearranged, moving an atom of O in LiO by 1.5 Å, and another search could end elsewhere.", "The crystals have begun to react or mix, and the values include that. These atoms have lost at least half of their shortest bonds to their own crystal, and are bonded to the other: 4 O of LiO (from O to Si)."]}, "run_times": ["structure search with the learned potential PET-MAD and D3 (140 atoms): 351 s on 16 vCPUs (Intel Xeon).", "r²SCAN+rVV10 potentials and edges of a bulk crystal in our DFT code, 2 runs (2 to 8 atoms): 4 to 5 s each on 16 vCPUs (AMD EPYC, Intel Xeon).", "HSE06 band edges of a bulk crystal in our DFT code, 2 runs (2 to 8 atoms): 3 to 6 s each on 16 vCPUs (AMD EPYC, Intel Xeon).", "r²SCAN+rVV10 relaxation of a slab in our DFT code, 3 runs (52 to 140 atoms): 52 to 342 s each on 16 vCPUs (AMD EPYC, Intel Xeon).", "r²SCAN+rVV10 single point of a slab in our DFT code, 3 runs (52 to 140 atoms): 14 to 81 s each on 16 vCPUs (AMD EPYC)."]}